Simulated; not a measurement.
{"reaction": "AlF3 + PH3 → Al(PH2)F2 + HF", "what": "Protolysis in the gas: the PH2 of PH3 takes the place of F on Al, and that leaves with its H.", "about": "One reaction of two uncharged molecules in the gas. The first is a precursor for atomic layer or chemical vapour deposition, a fragment of one or the product of its earlier exchanges, and the other a co-reactant, etchant, by-product or radical that it may meet. Such reactions run where doses overlap, and are only analogues of those on a surface. The reaction was listed by rule, so the same pair may react faster in another way, and its molecules may never have been made. Each is taken as a monomer, though some, such as BH3 and many of Al's, dimerise. Formulas show which atoms are joined, and no multiple bonds.", "method": {"program": "PySCF 2.15.1, in Gaussian basis sets with density fitting. Elements beyond Kr have scalar-relativistic core potentials, and lighter ones no relativity.", "search": "The learned potential OrbMol-v2 searched each molecule's shapes, conformers and spins. It sought the path from random guesses with the bonds half made, and by drawing the free molecules together, and followed each saddle down on both sides. Isomers of one complex are taken to interconvert freely.", "structures": "The lowest few forms of each molecule and the lowest path's saddles were relaxed in ωB97X-D3(BJ), in def2-TZVP with def2-SVP on C and H. So were that path's intermediates, and the reactants' complex and the deepest one where the potential binds them by over 34 kJ/mol, in one whole spin. That functional also gave the harmonic vibrations (by finite differences), the dipoles, the Mayer bond orders and the Hirshfeld charges, whose free atoms are spherical, spin-restricted Hartree–Fock ones.", "energies": "Single points on those structures in def2-TZVPD, with no counterpoise correction. ωB97M-V is the main method, and each molecule has the spin that is lowest in it. Open shells are unrestricted, and so is a singlet saddle, pair's complex or molecule with a partly filled d shell, where ωB97X-D3(BJ) finds that lower. Those states were tested for stability only in that functional, from which the others start. The d⁰ molecules of Cr, Ru and Os were tested too, unless a doubt says otherwise, but are taken as open shells only where all four functionals prefer that by 8 kJ/mol or more, since exact exchange favours it. Other singlet molecules are restricted and untested. r²SCAN has no exact exchange, and usually puts barriers too low. Spin–orbit coupling is left out, but for the levels of free O, OH and halogen atoms, which are from separate first-order PBE0 runs in our DFT code.", "CCSD(T)": "On restricted Hartree–Fock orbitals with a frozen core, in def2-TZVPP, plus MP2's change on going to def2-QZVPP. It isn't extrapolated to a complete basis. Transition metals' outer s and p shells, and the d shells of Ga to Br and In to I, are correlated in these valence bases with no counterpoise correction, which overbinds their saddles and complexes (by up to 26 kJ/mol, or 39%, in a few tests in MP2).", "thermal_terms": "Ideal gases at 1 bar, of rigid rotors with unscaled harmonic vibrations, each in one conformer. The entropy of modes under about 100 cm⁻¹ is damped by Grimme's formula. All the methods share these terms.", "rates": "Transition-state theory from the free reactants over each saddle, with Eckart's tunnelling. That is in series with their meeting, as hard spheres 5 Å across, and with the products' parting, by detailed balance with such a meeting (or for a single product, with its falling apart at kT/h). They're forward rates, in the limit of high pressure, with any complex in a steady state. An error of 10 kJ/mol changes one eightfold at 300 °C. The shared entropies' error can be tenfold too, and isn't in the spread."}, "known_errors": ["Against measurements on small molecules, ωB97M-V missed three of our five marks. Its reaction enthalpies are off by 7 kJ/mol on average (8%) in 27 cases with no transition metal, which passed, and by 20 (24%) in 14 with one, which missed. Its 16 rates of abstraction are off threefold on average, which passed. Its 12 other rates are off twentyfold, and their changes between like cases by 106%, which missed. The worst are its only two of transition metals: Ti(NMe2)4 with NH3 is ten million times too slow, for no known reason, and Fe(CO)4 with H2, which changes spin, 20,000 times too fast. Its 20 activation energies are off by 7 kJ/mol (42%), which missed. In that order CCSD(T), which lacks that Ti case, is off by 6%, 16%, elevenfold, eightfold and 21%. Four more cases have no calculated rate. Nearly all the rates are of silanes and germanes, and none is of Mo, W, Ru, Rh or Ir, nor of an exchange between centres, a silylation, an addition to an oxo or a transfer of O.", "In 47 random cases with a rate, most of them small, a separate search from other random starts gave one over ten times higher in 1 (2%), by 300,000 times, and over ten times lower in 2.", "DFT refines only the potential's lowest saddle for a stage, unless that fails. "], "molecules": {"AlF3": {"spin": "singlet", "reacting_bonds": ["Al–F 1.64 Å, order 1.15"], "charges_e": ["Al +0.86"], "dipole_D": 0.0, "symmetry_number": 6}, "PH3": {"spin": "singlet", "reacting_bonds": ["H–P 1.42 Å, order 0.98"], "dipole_D": 0.72, "symmetry_number": 3}, "Al(PH2)F2": {"spin": "singlet", "reacting_bonds": ["Al–P 2.28 Å, order 1.14"], "charges_e": ["Al +0.65"], "dipole_D": 1.62, "symmetry_number": 1}, "HF": {"spin": "singlet", "reacting_bonds": ["H–F 0.93 Å, order 0.97"], "dipole_D": 1.9, "symmetry_number": 1}}, "reaction_enthalpy_at_298_K_kJ_mol": {"ωB97M-V": 123.3, "PW6B95-D3(BJ)": 119.8, "PBE0-D3(BJ)": 109.3, "r²SCAN-D4": 123.6, "CCSD(T)": 126.6, "range": "17.3 kJ/mol, 14% of their mean size", "signs": "agree"}, "of_which_zero_point_kJ_mol": 0.6, "reaction_entropy_at_298_K_J_mol_K": 12.1, "ωB97M-V_reaction_free_energy_at_1_bar_kJ_mol": {"100 °C": 118.8, "200 °C": 117.4, "300 °C": 115.7, "400 °C": 113.9}, "paths": [{"whole_spin": "singlet", "tries": 192, "path": "The lowest found. A lower one may exist.", "stages": [{"saddle_between": "the reactants' complex and the products' complex, by descents in DFT", "imaginary_mode_cm-1": "575i", "enthalpy_over_the_free_reactants_at_298_K_kJ_mol": {"ωB97M-V": 90.1, "PW6B95-D3(BJ)": 85.1, "PBE0-D3(BJ)": 68.7, "r²SCAN-D4": 70.7, "CCSD(T)": 96.6, "range": "27.9 kJ/mol, 34% of their mean size", "signs": "agree"}, "of_which_zero_point_kJ_mol": 1.3, "entropy_at_298_K_J_mol_K": -141.1, "parting": ["Al–F 1.89 Å, order 0.56", "H–P 1.80 Å, order 0.42"], "forming": ["Al–P 2.35 Å, order 0.86", "H–F 1.11 Å, order 0.52"], "charge_on_the_first_reactants_atoms_e": -0.16, "structure_Å": "Al 0.00 0.00 0.00; F -0.20 1.52 0.62; F 1.34 -0.89 0.35; F -0.07 0.16 -1.88; P -1.95 -1.19 -0.52; H -3.14 -0.68 0.03; H -1.00 -0.43 -1.86; H -1.95 -2.54 -0.18"}], "lowest_complexes_found": [{"what": "the reactants' complex", "enthalpy_over_the_free_reactants_at_298_K_kJ_mol": {"ωB97M-V": -79.0, "PW6B95-D3(BJ)": -84.0, "PBE0-D3(BJ)": -88.8, "r²SCAN-D4": -87.4, "range": "9.8 kJ/mol, 12% of their mean size", "signs": "agree"}, "entropy_at_298_K_J_mol_K": -133.1, "parting": ["Al–F 1.66 Å, order 1.06", "H–P 1.41 Å, order 0.96"], "forming": ["Al–P 2.47 Å, order 0.54", "H–F 3.68 Å, order 0.00"], "charge_on_the_first_reactants_atoms_e": -0.37}]}], "rates": {"°C": [100, 200, 300, 400], "log10_rate_constant_cm3_per_molecule_and_s": {"ωB97M-V": [-26.5, -23.6, -21.6, -20.2], "PW6B95-D3(BJ)": [-25.9, -23.0, -21.2, -19.9], "PBE0-D3(BJ)": [-24.0, -21.3, -19.7, -18.6], "r²SCAN-D4": [-25.9, -22.3, -20.1, -18.8], "CCSD(T)": [-27.4, -24.3, -22.2, -20.7], "range": [3.4, 3.0, 2.5, 2.1]}, "ωB97M-V_log10_chance_per_collision": [-17.2, -14.3, -12.4, -11.0], "ωB97M-V_limited_at_300_°C_by": "a saddle", "ωB97M-V_tunnelling_factor_at_the_highest_saddle": [1.0, 1.0, 1.0, 1.0]}, "run_times": ["search over shapes, conformers and spins, with the learned potential OrbMol-v2, 4 runs (2 to 6 atoms): 12 to 20 s each on 4 vCPUs (AMD EPYC, Intel Xeon).", "ωB97X-D3(BJ) relaxations and vibrations, and single points in four functionals, in PySCF, 4 runs (2 to 6 atoms): 10 to 130 s each on 4 vCPUs (AMD EPYC, Intel Xeon).", "search for a reaction's path, with the learned potential OrbMol-v2, 2 runs (8 atoms): 178 to 253 s each on 16 vCPUs (AMD EPYC).", "ωB97X-D3(BJ) saddle search and vibrations, and single points in four functionals, in PySCF (8 atoms): 382 s on 8 vCPUs (AMD EPYC).", "ωB97X-D3(BJ) relaxation of a complex, its vibrations, and single points in four functionals, in PySCF (8 atoms): 155 s on 8 vCPUs (AMD EPYC).", "CCSD(T) in a triple-zeta basis, and MP2 in that and a quadruple-zeta one, in PySCF (8 atoms): 335 s on 8 vCPUs (AMD EPYC).", "CCSD(T) in a triple-zeta basis, and MP2 in that and a quadruple-zeta one, in PySCF, 4 runs (2 to 6 atoms): 4 to 112 s each on 4 vCPUs (AMD EPYC, Intel Xeon)."]}